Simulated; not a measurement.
{"film": "amorphous In–Ga–Zn oxide (In:Ga:Zn = 2:1:2)", "defect": "a doubly ionised oxygen vacancy", "series": "Oxygen vacancies in whole cells of amorphous In–Ga–Zn oxides, from film to film", "method": "Plane-wave PAW DFT in our DFT code, at the one k-point (¼, ¼, ¼) and at the film's own fixed lattice. r²SCAN found the structures, with the middle of a smooth cutoff at 330 eV in the searches and then at 540 eV. HSE06, DD-PBE0 and HISS are single points at those structures, at 510 eV. DD-PBE0 has 1/ε∞ = 0.265 of exact exchange, by the film's calculated ε∞, and HISS is a double range-separated hybrid. An even number of electrons was relaxed without spin, and then tested for a lower magnetic state in r²SCAN, but not in the hybrids. \"HSE06, relaxed\" has each structure converged again in HSE06. The search alone was at the k-point (½, ½, ½). A site is named by the metals about its O in the perfect film. A vacancy's site is the O's place that is left over when all O are matched to those by the least movement. The vacancy was relaxed at every O, and again with each near O halfway into it. Further starts came from a learned potential, which relaxed nine hard shakes at every O, and annealed the 16 lowest sites for 16 ps at up to 900 K. The neutral vacancy was relaxed at every O and about the lowest ionised forms, with metals drawn together, but had no anneal of its own, which may raise the level. A neutral form counts only if it keeps its electrons, though one that gives them to the conduction band may lie lower. A minimum or a hop wasn't kept if its atoms that move over 0.5 Å (16 or more, for a neutral form) form a chain across the cell, and so join their own images. A glass can relax for good when it's disturbed. So at low or limiting minima the defect was undone and the film relaxed, and any gain of over 0.05 eV was added back there, and at each minimum that is nearer to that film than to the first. That test can miss a gain, so a low site may still owe some of its depth to one. It can also find a gain that a form hadn't taken, which puts that form too high. A vacancy's O was put back in its own place and in other holes, 24 of them for the lowest sites. Hops between those minima were then tried in rounds, the likeliest to carry the flow first, by nudged elastic bands, and each saddle was converged and relaxed down both sides. It gets the lesser of their gains, and lies no lower than either. A converged elastic band also joins its own ends, at its top, and a low one that failed to was run longer, with twice the images. A band can step over a narrow saddle or a gain, or pass through a minimum or a hop that spans the cell, and so may join its ends too low. A minimum's chain across the cell was counted from the first film. But once the search had ended, up to two refused minima of charge +2 were tested further, if they lay over 0.05 eV under the lowest and had no chain as counted from a film that had relaxed for good. Each was kept if it stayed that low after more tests for a gain, and also after allowing for its change against plain vacancies in a cell four times as large. A gain that those tests found was also added back at any kept minimum that is nearer to its film than to every earlier one. The long-range barrier is the top of the lowest way that was found from a site to its own periodic image, over the cell's lowest site, without the zero-point energy. The diffusivity D is that of one defect in equilibrium on the whole periodic network, as the mean of three axes. The search aims at the lowest way in any direction, so D is often that of one channel, which repeats from cell to cell. Rates are from harmonic transition-state theory with quantum modes and no thermal expansion, times Skodje and Truhlar's tunnelling factor for a parabolic barrier. A prefactor is one saddle's rate divided by exp(−barrier/kT), so it includes the zero-point energy, which the barrier leaves out. Every method's rate has r²SCAN's prefactor, in which any other mode within 15 cm⁻¹ of zero counts as 15. The modes are the whole cell's, at the search's settings. A site's share of the time includes its vibrations' free energy, and a rate from the lowest site counts only for that site's share. Only the sites and saddles that matter most were converged at 540 eV, and have their own hybrids and modes. The rest keep the search's energies, moved as those moved on average, though a hybrid can reorder them by a few tenths of an eV. A linear fit of ours, of the hybrids' energies to interatomic distances, then picked any further minima of charge +2 that a hybrid might put under the lowest, and up to three of those were converged too. One was passed over if it lay in another relaxed film, or if its own or a neighbour's undoing showed a gain in r²SCAN, or by that fit one of over half its depth in a hybrid. No value is the fit's. It also picked saddles to converge, where their assumed heights made a hybrid's way across seem too low or too high. A step's free energy is never taken as lower than that of either end. Where unconverged minima more than halved D in that way, the weightiest were converged too. A missed hop would make D too low, and a missed deeper site too high. A real film also has rarer and deeper sites than one cell, and other defects that trap, so fewer defects should move more slowly there. A formation energy has the Fermi level at the same method's conduction edge, with the atoms at rest, counts O from ½O₂ and H from ½H₂, and has Kumagai and Oba's correction for a charge's images, as the mean over the cell's converged structures at that charge. The level is the Fermi level at which the lowest forms that were found at the two charges tie, wherever they lie in the cell. It's counted from that edge, so one in the gap is negative. D is the vacancy's, as the net flow of O that it carries, and not a tracer's. D at the edge is for the Fermi level at the conduction edge, if the ionised vacancy freely becomes the cell's lowest neutral one, which is assumed not to move. That one's hops would raise it, and a lower neutral form would lower it. It leaves out the charge +1, and the change in vibrations between those two. In, Ga and Zn count as bonded to O within 2.65, 2.35 and 2.5 Å, and to H within 2.45, 2.2 and 2.25. A bond to O is broken or made if it passes that by 0.15 Å on both sides.", "film's_making": "The film is modelled by 7 cubic, periodic and stoichiometric cells of 161 atoms, with no surface and no hydrogen of their own. A learned potential cooled each from a melt, at 10 K/ps from 1,900 to 700 K, at no pressure. 1 more of this film's cells was dropped for beginning to crystallise. r²SCAN relaxed the cells to zero pressure, though a cube keeps a shear stress of about 1 GPa, and aged them: it put a vacancy (neutral, and +2) or a proton at each O, or a hydride beside each metal atom, relaxed, undid that and relaxed again, and kept any form that was over 0.04 eV lower with no O–O or metal–metal bond. A wider search can still find lower ones. A sputtered or ALD film isn't made so, and its structure may differ.", "known_errors": "An ionised vacancy's change fills much of so small a cell, so one cell's figures are rough. In six cells of different compositions, r²SCAN's search went on with more starts at every O, about 65% more hops and a longer anneal at 1,000 K. That found a lower way across in three, by 0.10 to 0.32 eV, and moved the barrier by 0.13 eV (root mean square; 9%) and D at 300 °C by 0.9 of a decade. In 12 cells the lowest site and the two weightiest saddles were converged again in a cell eight times as large, in r²SCAN at the lower cutoff and with no new search. The heights of 19 saddles moved by 0.27 eV (root mean square; 19% of the mean barrier), and by up to 0.8, while 5 didn't converge. None of those cells was of lowered density. A minimum that is nearer to several relaxed films than to the first takes the greatest of their gains, which may be too much. At the search's own sites every method takes r²SCAN's gain, which the lowest has in about a third of the cells. Some of a site's depth in a hybrid may be a gain of the film's that r²SCAN lacks. The remaining tests were of single hops in such films. At the full cutoff and with opposite finite differences, 12 hops' r²SCAN prefactors moved by 0.08 of a decade (root mean square; 20%), but the harmonic approximation itself wasn't tested. At the same structures, 31 r²SCAN barriers differed in VASP by 0.05 eV (root mean square; 6%). Against the RPA at the same structures, 36 barriers of defects with H were on average 12% lower in r²SCAN, and 7 to 8% in HSE06 and DD-PBE0, while HISS's scattered by 12%. For 24 of bare vacancies, the root mean square difference was 5% in HSE06 and DD-PBE0, 10% in r²SCAN and 14% in HISS.", "lab_check": "We found no measured barrier or rate that is known to be this defect's, so these values are unchecked. Models of films' anneals and transistors' drift that were built on like calculations have missed their tests against measurements.", "cell": {"name": "cell 1", "atoms": "In28 Ga14 Zn28 O91", "side_Å": 12.74, "film's_density_g/cm³": 6.03, "defects_per_cm³": "5e+20"}, "search": "694 relaxations and 630 tried hops gave 540 minima and 291 saddles that were kept. Of those, 10 sites and 5 tops were converged at 540 eV and kept, which in r²SCAN at 300 °C have 89% of the defect's time and 86% of the resistance. The main ones are given.", "lowest_sites": [{"site": "O 98 (In2Zn2)", "film's_change": {"furthest_move": "Zn by 2.50 Å", "move_over_0.5_Å": "6 Zn, 4 In, 2 Ga and 12 O", "bonds_broken": "6 In–O, 4 Ga–O and 9 Zn–O", "bonds_made": "8 In–O, 2 Ga–O and 10 Zn–O"}, "over_the_lowest_eV": {"r²SCAN": 0.0, "HSE06": 0.0, "DD-PBE0": 0.0, "HISS": 0.0, "HSE06, relaxed": 0.0}, "share_of_the_defect's_time_in_r²SCAN": {"100 °C": "97%", "400 °C": "18%"}, "notes": ["The site and the change that are given are counted from the first film, by which this form spans the cell. It lies nearer to a film that has itself relaxed, in which it's the vacancy of an O on In2Zn, 1.1 Å from that site, and moves 3 atoms by over 0.5 Å. It was kept after the search had ended, so no hop from it or neutral form about it was tried, and the barrier and D take the search's way across, which wasn't sought in its own film.", "In r²SCAN at the search's settings it lies 0.34 eV (22% of the long-range barrier) under the lowest site that the search kept. Relaxed again in a cell four times as large, where its form may change, it falls by 0.01 eV (0%) against plain vacancies, which isn't included.", "Its own film has gained 0.50 eV in the search's r²SCAN, and at the higher cutoffs 0.49 eV in r²SCAN, 0.36 eV in HSE06, 0.35 eV in DD-PBE0 and 0.23 eV in HISS. Each method had its own gain added back, with HSE06's for relaxed HSE06. A further 0.10 eV was added in every method, for a lower film that its own or another minimum's test found. For D that gain is a free energy, with both films' vibrations, and is never under zero. The search's own sites lack those corrections, so their shares of the time don't quite compare, and for D at the edge the neutral form has the vibrations of the lowest of them."]}, {"site": "O 98 (In2Zn2)", "film's_change": {"furthest_move": "Zn by 1.01 Å", "move_over_0.5_Å": "3 Zn and 2 O", "bonds_broken": "1 Ga–O and 2 Zn–O", "bonds_made": "5 Zn–O"}, "over_the_lowest_eV": {"r²SCAN": 0.35, "HSE06": 0.43, "DD-PBE0": 0.45, "HISS": 0.56, "HSE06, relaxed": 0.42}, "share_of_the_defect's_time_in_r²SCAN": {"100 °C": "0%", "400 °C": "2%"}}], "lowest_way_across_in_r²SCAN": {"steps": 7, "sites": "O 93 (In3Zn), O 122 (InZn3), O 149 (GaZn3), O 157 (In3Ga), O 127 (In3Zn), O 98 (In2Zn2), O 93 (In3Zn)"}, "limiting_steps": [{"step": "the film rearranges about the defect", "top": "a saddle", "sites": ["In3Zn"], "O_moves_Å": 0.14, "film's_change": {"furthest_move": "Zn by 1.57 Å", "move_over_0.5_Å": "2 Zn and 1 O", "bonds_broken": "3 Zn–O", "bonds_made": "3 Zn–O"}, "moving_O's_metals": "Zn at 2.08 Å (4 O), In at 2.13 Å (5 O), In at 2.17 Å (5 O), Zn at 2.48 Å (4 O)", "imaginary_wavenumber_cm⁻¹": 56, "over_the_lowest_site_eV": {"r²SCAN": 1.54}, "prefactor_from_r²SCAN's_lowest_site_THz": {"100 °C": 1200.0, "200 °C": 1000.0, "300 °C": 960.0, "400 °C": 920.0}, "share_of_the_network's_resistance_in_r²SCAN": {"100 °C": "97%", "400 °C": "73%"}, "sets_the_barrier_in": ["r²SCAN", "HSE06", "DD-PBE0", "HISS", "HSE06, relaxed"]}, {"step": "the film rearranges about the defect", "top": "a saddle", "sites": ["InGaZn"], "O_moves_Å": 1.54, "film's_change": {"furthest_move": "O by 1.54 Å", "move_over_0.5_Å": "4 O and 1 In", "bonds_broken": "2 In–O, 1 Ga–O and 1 Zn–O", "bonds_made": "1 In–O and 1 Ga–O"}, "moving_O's_metals": "Zn at 1.86 Å (5 O), In at 2.05 Å (6 O), Ga at 2.06 Å (5 O), In at 2.60 Å (5 O)", "atoms_within_3.5_Å_of_the_moving_O_xyz": "O 0.00 0.00 0.00; Zn 1.44 -1.11 -0.38; In -0.88 1.60 0.92; Ga -1.44 -1.45 0.22; In 0.56 1.65 -1.93; O -2.51 0.10 0.86; O 0.14 -2.65 0.48; O -1.95 -1.26 -1.56; O -1.45 2.04 -1.26; O 2.15 0.21 -1.87; In -2.97 0.55 -1.46; O 3.20 -1.06 0.47", "imaginary_wavenumber_cm⁻¹": 100, "over_the_lowest_site_eV": {"r²SCAN": 1.69, "HSE06": 1.77, "DD-PBE0": 1.8, "HISS": 2.03, "HSE06, relaxed": 1.77}, "prefactor_from_r²SCAN's_lowest_site_THz": {"100 °C": 410.0, "200 °C": 340.0, "300 °C": 310.0, "400 °C": 290.0}, "share_of_the_network's_resistance_in_r²SCAN": {"100 °C": "0%", "400 °C": "2%"}}, {"step": "the film rearranges about the defect", "top": "a saddle", "sites": ["In3Zn", "In3Ga"], "O_moves_Å": 1.16, "film's_change": {"furthest_move": "O by 1.30 Å", "move_over_0.5_Å": "8 O and 1 In", "bonds_broken": "2 In–O, 1 Ga–O and 1 Zn–O", "bonds_made": "4 In–O, 1 Ga–O and 2 Zn–O"}, "atoms_within_3.5_Å_of_the_moving_O_xyz": "O 0.00 0.00 0.00; Ga 0.61 -1.13 1.24; Zn -1.56 0.33 -1.04; Zn 0.88 1.76 -0.56; Zn 1.07 -0.93 -2.17; O -0.89 2.51 -0.43; O 2.15 0.62 -1.64; O -0.82 -0.99 -2.60; O 1.00 -0.16 2.76; O 2.45 -1.42 0.85; In -1.12 2.35 1.71; O -2.92 -1.09 -0.34; O -0.36 -2.67 1.68; O 2.51 1.89 0.56; Zn 3.31 0.12 -0.06; O -2.70 1.02 1.87; Zn -2.21 -2.56 0.63; O 1.31 -2.83 -1.48", "imaginary_wavenumber_cm⁻¹": 80, "over_the_lowest_site_eV": {"r²SCAN": 1.33, "HSE06": 1.35, "DD-PBE0": 1.37, "HSE06, relaxed": 1.35}, "prefactor_from_r²SCAN's_lowest_site_THz": {"100 °C": 1900.0, "200 °C": 1700.0, "300 °C": 1600.0, "400 °C": 1500.0}, "share_of_the_network's_resistance_in_r²SCAN": {"100 °C": "0%", "400 °C": "1%"}}], "long-range_barrier_eV": {"r²SCAN": 1.54}, "its_range_across_methods": {"eV": 0.28, "percent_of_their_mean": 17}, "that_barrier_plus_the_lowest_site's_formation_energy_eV": {"r²SCAN": 2.7, "HSE06": 2.89, "DD-PBE0": 3.65, "HISS": 3.97, "HSE06, relaxed": 2.94}, "plainly_relaxed_vacancies_over_the_lowest_site_in_r²SCAN_eV": {"least": 0.42, "median": 1.86}, "level_(+2/0)_between_the_lowest_forms,_from_the_conduction_edge_eV": {"r²SCAN": 0.82, "HSE06": 0.62, "DD-PBE0": 0.28, "HISS": 0.38, "HSE06, relaxed": 0.59}, "diffusivity": {"100 °C": {"log10_of_D_in_cm²/s": {"r²SCAN": -20.0, "HSE06": -20.8, "DD-PBE0": -21.2, "HISS": -23.8, "HSE06, relaxed": -20.7}, "range_in_decades": 3.8, "log10_of_D_at_the_edge": "the same"}, "200 °C": {"log10_of_D_in_cm²/s": {"r²SCAN": -15.7, "HSE06": -16.3, "DD-PBE0": -16.6, "HISS": -18.6, "HSE06, relaxed": -16.2}, "range_in_decades": 2.9, "log10_of_D_at_the_edge": "the same"}, "300 °C": {"log10_of_D_in_cm²/s": {"r²SCAN": -13.1, "HSE06": -13.5, "DD-PBE0": -13.7, "HISS": -15.3, "HSE06, relaxed": -13.4}, "range_in_decades": 2.2, "log10_of_D_at_the_edge": "the same"}, "400 °C": {"log10_of_D_in_cm²/s": {"r²SCAN": -11.5, "HSE06": -11.6, "DD-PBE0": -11.8, "HISS": -13.0, "HSE06, relaxed": -11.6}, "range_in_decades": 1.5, "log10_of_D_at_the_edge": "the same"}}, "Arrhenius_fit_of_D": {"activation_energy_eV": {"r²SCAN": 1.42}, "log10_of_D0_in_cm²/s": {"r²SCAN": -0.8, "HSE06": -0.1, "DD-PBE0": 0.1, "HISS": 0.4, "HSE06, relaxed": -0.1}}, "notes": ["The defect was undone at 53 minima of charge +2, and gains of up to 0.59 eV were added back at 55 of all 540."], "run_times": ["rough r²SCAN relaxations of a search, in our DFT code, 198 runs (161 atoms): 7 to 48 s each on one H200.", "rough r²SCAN searches for saddles, from guesses or nudged elastic bands, with their descents, in our DFT code, 201 runs (160 atoms): 25 to 152 s each on one H200.", "rough r²SCAN searches for saddles, from guesses or nudged elastic bands, with their descents, in our DFT code, 9 runs (160 atoms): 56 to 87 s each on one H100.", "rough r²SCAN relaxations of a search, in our DFT code, 10 runs (161 atoms): 12 to 36 s each on one H100.", "rough r²SCAN nudged elastic bands with twice the images, and their saddles and descents, in our DFT code, 3 runs (160 atoms): 28 to 42 s each on one H200.", "rough r²SCAN relaxations of a search, in our DFT code, 16 runs (161 atoms): 137 to 1,657 s each on 4 vCPUs (AMD EPYC, Intel Xeon).", "rough r²SCAN relaxations of a search, in our DFT code, 43 runs (161 atoms): 52 to 663 s each on 8 vCPUs (AMD EPYC, Intel Xeon).", "rough r²SCAN relaxations in a cell four times as large, in our DFT code, 6 runs (643 to 644 atoms): 293 to 764 s each on 16 vCPUs (Intel Xeon).", "r²SCAN relaxation and single point, in our DFT code, 9 runs (160 atoms): 13 to 20 s each on one H200.", "single points in HSE06, DD-PBE0, HISS, with the search for lower states, in our DFT code, 14 runs (160 atoms): 37 to 58 s each on one H200.", "HSE06 relaxation and single point, in our DFT code, 9 runs (160 atoms): 20 to 29 s each on one H200.", "the whole cell's rough r²SCAN force constants, by finite differences, in our DFT code, 14 runs (160 atoms): 106 to 166 s each on one H200.", "r²SCAN saddle search and single point, in our DFT code, 5 runs (160 atoms): 12 to 19 s each on one H200.", "HSE06 saddle search and single point, in our DFT code, 5 runs (160 atoms): 29 to 32 s each on one H200.", "the molecule O₂ in each method, in our DFT code (2 atoms): 48 s on one H200.", "r²SCAN relaxation and single point, in our DFT code, 2 runs (160 to 161 atoms): 248 to 461 s each on 8 vCPUs (Intel Xeon).", "single points in HSE06, DD-PBE0, HISS, with the search for lower states, in our DFT code, 2 runs (160 to 161 atoms): 44 to 47 s each on one H100.", "HSE06 relaxation and single point, in our DFT code (160 atoms): 33 s on one H100.", "the whole cell's rough r²SCAN force constants, by finite differences, in our DFT code, 3 runs (160 to 161 atoms): 117 to 144 s each on one H100."]}